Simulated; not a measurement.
{"material": "I4/mcm Ta₂Ni(101) on Pnma Sb₂S₃(101)", "family": "metals on semiconductors and insulators", "design": {"substrate": "Sb2S3", "film": "Ta2Ni", "fit": 1}, "method": "One abrupt interface between two stoichiometric slabs in vacuum, at 0 K, with the film strained to the substrate. Indices are on the axes of each space group's standard setting. Each crystal was relaxed beforehand in r²SCAN+rVV10 in VASP. The learned potential PET-MAD ranked its faces and endings, and with D3 chose the arrangement, and but for magnetic metals and some other magnets set the film's thinning and inner displacements and each slab's far face, which DFT holds as they are. r²SCAN+rVV10 in our DFT code (PAW, 480 eV, dipole correction) relaxed up to 6 Å on each side of the interface, and the same atoms of each slab alone, for up to three pairs of endings. The values are those of the pair with the highest work of separation less the cost of its two cuts, which is the potential's less what the bare slabs gain in DFT. Band edges are those of the unstrained bulk crystals in HSE06, plus any spin–orbit shift from r²SCAN in VASP, lined up by the atoms' potentials in each slab's middle, and followed to the interface along any field there.", "check_against_measurements": {"summary": "The barriers were compared with published measurements on 249 pairs, whatever face was measured and with a pair's two barriers related by its measured gap, and were 0.45 eV off for electrons and 0.53 for holes (root mean square), with the largest misses on wide gaps. Their differences between two substrates under one metal beat predicting none, though for electrons only narrowly without the gaps of over 5 eV, but those between two metals on one substrate didn't: they were 0.44 eV off against 0.38, though 70% of those measured at 0.2 eV or more had the right sign. The works were compared with those of 62 pairs, mostly from liquid drops on ceramics or glass and then raised by 28% (the median by which the solid metals' calculated surface energies exceed their liquids' measured surface tensions), and were 0.76 J/m² too high on average, most of all on nitrides, SiC and diamond, and their differences were worse than predicting none (1.04 against 0.54 J/m²). The dipole is unchecked. Where two metals' barriers were calculated to differ by 0.65 eV or more, the measured difference was typically a third of that, so a ranking of metals is the calculation's, and may not hold in real contacts. The 25 electron barriers that were calculated at 0.6 eV or less, with 1.5 eV or more for holes, were 0.5 eV too low on average. About a fifth of the library was added after this comparison: most of its magnets, ordered alloys and semimetals, every crystal of over 24 atoms, and those with Pr, Nd or a noble gas. Eleven electron barriers with those metals, seven of them Cr's, were then 0.77 eV off, or 0.43 without Cr on BN, which was 2.2 eV too low. Three more were stopped unfinished.", "properties": {"electron barrier": {"bar": "missed, with an error in a change of substrate of 0.63 eV, against a bar of 0.40 and 1.31 for predicting no change", "least_change_taken_as_resolved": "0.65 eV"}, "hole barrier": {"bar": "missed, with an error in a change of substrate of 0.80 eV, against a bar of 0.40 and 1.71 for predicting no change", "least_change_taken_as_resolved": "0.8 eV"}}, "failed": {"a barrier's change between two metals on one substrate": "an error of 0.44 eV, against a bar of 0.40 and 0.38 for predicting no change", "work of separation": "an error in a change of 1.04 J/m², against a bar of 0.45 and 0.54 for predicting no change"}}, "known_limit": "Against measurements of liquid metals on crystals with a gap, this method's works of separation did worse than predicting no change. They are those of ideal, clean faces, and can be many times the measured ones, above all on diamond, SiC and nitrides.", "warnings": ["Nothing tests how far the two crystals would react in time, or whether this interface could be grown. Other faces, endings or oxygen contents can give very different values."], "caution": "Some of these results are doubtful; see the notes after them.", "substrate": {"formula": "Sb2S3", "space_group": "Pnma", "lattice_lengths_A": [11.443, 3.839, 11.22], "face": "(101)", "cells_in_the_ending": 1, "outer_planes_before_relaxing": "S, S at 1.3 Å, Sb at 1.7 Å, SbS at 2.1 Å", "on_the_relaxed_bare_face": "each element's outermost atom lies at a depth of 0.0 Å for S and 1.6 Å for Sb", "hse06_gap_eV": 1.78, "r2scan_rvv10_gap_without_spin_orbit_coupling_eV": 1.47, "spin_orbit_coupling_included": true, "bare_ionisation_energy_eV": 6.26, "bare_electron_affinity_eV": 4.47}, "film": {"formula": "Ta2Ni", "space_group": "I4/mcm", "lattice_lengths_A": [6.167, 6.167, 4.831], "face": "(101)", "cells_in_the_ending": 1, "outer_planes_before_relaxing": "Ta, Ni at 0.3 Å, Ta at 0.7 Å, Ta at 1.9 Å", "on_the_relaxed_bare_face": "each element's outermost atom lies at a depth of 0.0 Å for Ta and 0.1 Å for Ni", "note": "The lattice lengths are the unstrained crystal's, and the bare levels the strained film's.", "bare_work_function_eV": 4.41}, "fit": "5 cells of Ta₂Ni(101) on 2 of Sb₂S₃(101), with [10-1] along [010], in 123.0 Å² and 225 atoms; the film is strained by +4.0% and −2.0% in the plane and −0.5% along its normal", "values": {"electron_barrier_eV": 0.72, "hole_barrier_eV": 1.06, "work_of_separation_J_per_m2": 3.29, "shortest_distance_across_A": 2.25, "interface_dipole_eV": -0.79}, "standard_errors": {}, "definitions": {"electron_barrier_eV": "The substrate's conduction edge less the Fermi level.", "hole_barrier_eV": "The Fermi level less the substrate's valence edge.", "work_of_separation_J_per_m2": "The energy to part the interface into two relaxed slabs, with the film still strained.", "shortest_distance_across_A": "The shortest distance between an atom of the substrate and one of the film.", "interface_dipole_eV": "How far joining raises the film's levels against the substrate's, from where a common vacuum level puts them."}, "search": ["the learned potential PET-MAD, with D3's dispersion, relaxed 48 placings of 3 pairs of endings, and has a work of separation of 3.34 J/m² for this one", "Sb₂S₃ ends, before relaxing and in one cell of its face, in S, S at 1.3 Å, Sb at 1.7 Å, SbS at 2.1 Å", "Ta₂Ni ends, before relaxing and in one cell of its face, in Ta, Ni at 0.3 Å, Ta at 0.7 Å, Ta at 1.9 Å"], "other_endings": ["in the same DFT with Ta₂Ni ending in Ni, Ta at 0.3 Å, Ta at 1.6 Å, Ni at 1.9 Å, which ranks 0.52 J/m² behind: electron barrier 1.01 eV, hole barrier 0.77 eV, dipole −1.48 eV and work of separation 3.03 J/m², with a bare work function of 4.00 eV for Ta₂Ni and Ni–S nearest across (its joined cell's furthest atom, of S, moved 4.08 Å; less sure, for a rearranged joined cell and the start of a reaction or of mixing)", "in the same DFT with Ta₂Ni ending in Ta, Ta at 1.2 Å, Ni at 1.6 Å, Ta at 1.9 Å, which ranks 1.14 J/m² behind: electron barrier 0.68 eV, hole barrier 1.11 eV, dipole −1.61 eV and work of separation 2.41 J/m², with a bare work function of 3.54 eV for Ta₂Ni and Ni–S nearest across (its joined cell's furthest atom, of S, moved 2.60 Å; less sure, for a rearranged joined cell and the start of a reaction or of mixing)"], "bonding": "shortest distance across 2.25 Å (Ni–S, the film's atom first); contacts within 1.17 times their covalent radii and 0.7 Å of both atoms' shortest: Ni–S 4.9 per nm² at 2.25–2.29 Å, Ta–S 15.4 per nm² at 2.35–2.94 Å, Ni–Sb 3.3 per nm² at 2.48–2.69 Å, Ta–Sb 8.1 per nm² at 2.73–3.09 Å", "structure": {"cell_A": [[-7.678, 0.0, 0.0], [-3.839, -16.026, 0.0], [0.0, 0.0, 50.4]], "symbols": "S S Sb S Sb Sb S Sb S S S S Sb S Sb Sb S Sb S S S S Sb S Sb Sb S Sb S S S S Sb S Sb Sb S Sb S S S S Sb S Sb Sb S Sb S S S S Sb S Sb Sb S Sb S S S S Sb S Sb Sb S Sb S S S S Sb S Sb Sb S Sb S S S S Sb S Sb Sb S Sb S S S S Sb S Sb Sb S Sb S S S S Sb S Sb Sb S Sb S S S S Sb S Sb Sb S Sb S S Ta Ni Ta Ta Ni Ta Ta Ni Ta Ta Ni Ta Ta Ni Ta Ta Ni Ta Ta Ni Ta Ta Ni Ta Ta Ni Ta Ta Ni Ta Ta Ni Ta Ta Ni Ta Ta Ni Ta Ta Ni Ta Ta Ni Ta Ta Ni Ta Ta Ni Ta Ta Ni Ta Ta Ni Ta Ta Ni Ta Ta Ni Ta Ta Ni Ta Ta Ni Ta Ta Ni Ta Ta Ni Ta Ta Ni Ta Ta Ni Ta Ta Ni Ta Ta Ni Ta Ta Ni Ta Ta Ni Ta Ta Ni Ta Ta Ni Ta Ta Ni Ta Ta Ni Ta", "substrate_atoms": 120, "positions_from_the_learned_potential_A": [[-4.8, -1.7, 6.7], [-6.72, -4.52, 8.02], [-6.72, -2.03, 8.28], [-6.72, -7.98, 8.42], [-4.81, -9.57, 8.77], [-4.79, -5.3, 9.71], [-6.72, -11.9, 9.79], [-4.8, -13.91, 10.27], [-4.8, -3.05, 10.67], [-6.72, -15.58, 11.06], [-4.8, -9.23, 11.23], [-6.71, -5.81, 11.8], [-6.73, -10.94, 12.05], [-4.8, -12.96, 12.53], [-6.72, -3.49, 12.63], [-6.72, -15.21, 13.57], [-4.8, -0.85, 13.71], [-4.8, -6.73, 14.03], [-4.8, -4.22, 14.35], [-4.8, -9.82, 14.68], [-6.72, -6.84, 15.7], [-6.72, -12.43, 16.02], [-6.72, -9.93, 16.35], [-6.72, -15.8, 16.67], [-4.8, -1.44, 16.81], [-4.8, -13.19, 17.73], [-6.72, -3.69, 17.81], [-4.8, -5.72, 18.28], [-4.8, -10.89, 18.62], [-6.72, -7.42, 19.08], [-4.8, -1.07, 19.31], [-6.72, -13.62, 19.77], [-6.72, -2.76, 20.1], [-4.8, -4.79, 20.57], [-6.72, -11.32, 20.65], [-6.72, -7.04, 21.58], [-4.8, -8.71, 21.72], [-4.8, -14.59, 22.04], [-4.8, -12.08, 22.36], [-4.8, -1.65, 22.69], [-6.72, -14.69, 23.71], [-6.72, -4.26, 24.03], [-6.72, -1.76, 24.36], [-6.72, -7.63, 24.68], [-4.8, -9.3, 24.82], [-4.76, -5.2, 25.72], [-6.78, -11.64, 26.08], [-4.88, -13.82, 26.91], [-4.74, -2.79, 26.75], [-6.79, -15.18, 27.54], [-4.91, -8.87, 27.26], [-6.64, -5.63, 27.65], [-6.84, -10.51, 28.3], [-4.92, -12.24, 29.06], [-6.59, -3.44, 28.67], [-6.77, -14.46, 30.93], [-4.4, -1.49, 30.58], [-3.85, -8.23, 30.16], [-4.85, -4.46, 30.59], [-6.59, -8.39, 31.5], [-0.96, -1.7, 6.7], [-2.88, -4.52, 8.02], [-2.88, -2.03, 8.28], [-2.88, -7.98, 8.42], [-8.64, -9.57, 8.77], [-8.63, -5.3, 9.71], [-2.88, -11.9, 9.79], [-8.64, -13.91, 10.27], [-0.96, -3.05, 10.67], [-10.56, -15.58, 11.06], [-8.64, -9.23, 11.23], [-2.88, -5.81, 11.8], [-2.89, -10.94, 12.05], [-8.64, -12.96, 12.53], [-2.88, -3.49, 12.63], [-10.56, -15.21, 13.57], [-0.96, -0.85, 13.71], [-8.64, -6.73, 14.03], [-8.64, -4.22, 14.35], [-8.64, -9.82, 14.68], [-2.88, -6.84, 15.7], [-10.56, -12.43, 16.02], [-2.88, -9.93, 16.35], [-10.56, -15.8, 16.67], [-0.96, -1.44, 16.81], [-8.64, -13.19, 17.73], [-2.88, -3.69, 17.81], [-8.64, -5.72, 18.28], [-8.64, -10.89, 18.62], [-2.88, -7.42, 19.08], [-0.96, -1.07, 19.31], [-10.56, -13.62, 19.77], [-2.88, -2.76, 20.1], [-8.64, -4.79, 20.57], [-2.88, -11.32, 20.65], [-2.88, -7.04, 21.58], [-8.64, -8.71, 21.72], [-8.64, -14.59, 22.04], [-8.64, -12.08, 22.36], [-0.96, -1.65, 22.69], [-10.56, -14.69, 23.71], [-2.88, -4.26, 24.03], [-2.88, -1.76, 24.36], [-2.88, -7.63, 24.68], [-8.64, -9.3, 24.82], [-8.59, -5.17, 25.7], [-2.9, -11.45, 25.79], [-8.53, -13.5, 26.61], [-0.91, -2.8, 26.73], [-10.8, -15.38, 27.77], [-8.66, -8.82, 27.27], [-2.87, -5.58, 27.64], [-2.91, -10.47, 28.02], [-8.7, -12.4, 28.8], [-2.81, -3.29, 28.38], [-10.67, -14.64, 30.19], [-1.05, -1.2, 30.57], [-8.95, -7.38, 29.99], [-8.14, -4.6, 30.59], [-10.33, -11.36, 31.48], [-1.7, -6.18, 43.7], [-7.82, -4.15, 43.56], [-2.45, -3.07, 43.1], [-3.94, -5.08, 42.02], [-6.29, -4.06, 41.67], [-8.6, -5.07, 41.34], [-2.44, -3.05, 40.14], [-4.8, -4.05, 39.8], [-7.15, -3.03, 39.44], [-8.64, -5.07, 38.27], [-3.32, -4.06, 37.92], [-1.84, -1.86, 37.58], [-7.16, -3.04, 36.38], [-1.83, -4.04, 36.03], [-4.2, -3.04, 35.68], [-1.88, -1.8, 34.5], [-8.0, -4.07, 34.14], [-2.72, -5.07, 33.87], [-4.21, -3.01, 32.55], [-6.52, -4.1, 32.11], [-1.23, -2.99, 32.11], [-5.54, -9.39, 43.7], [-3.98, -7.36, 43.56], [-6.28, -6.28, 43.1], [-7.78, -8.28, 42.02], [-2.45, -7.27, 41.67], [-4.77, -8.28, 41.34], [-6.28, -6.26, 40.14], [-8.64, -7.26, 39.8], [-3.31, -6.23, 39.44], [-4.8, -8.28, 38.27], [-7.15, -7.26, 37.92], [-5.68, -5.07, 37.58], [-3.31, -6.24, 36.39], [-5.66, -7.24, 36.07], [-8.02, -6.25, 35.7], [-5.67, -5.09, 34.44], [-4.16, -7.29, 34.17], [-6.56, -8.29, 33.99], [-8.03, -6.22, 32.66], [-2.65, -7.23, 32.26], [-5.04, -6.41, 32.0], [-5.54, -15.8, 43.7], [-3.98, -13.77, 43.56], [-6.28, -12.69, 43.1], [-7.78, -14.69, 42.02], [-10.12, -13.68, 41.67], [-4.77, -14.69, 41.34], [-6.28, -12.67, 40.14], [-8.64, -13.67, 39.8], [-3.31, -12.64, 39.44], [-4.8, -14.69, 38.27], [-7.15, -13.67, 37.92], [-5.68, -11.48, 37.58], [-3.35, -12.67, 36.42], [-5.68, -13.66, 36.03], [-8.01, -12.64, 35.7], [-5.69, -11.53, 34.42], [-4.22, -13.65, 34.09], [-6.54, -14.67, 33.84], [-7.96, -12.53, 32.69], [-10.28, -13.49, 32.36], [-4.91, -12.57, 31.68], [-9.38, -12.59, 43.7], [-7.82, -10.56, 43.56], [-2.45, -9.48, 43.1], [-3.94, -11.49, 42.02], [-6.29, -10.47, 41.67], [-8.6, -11.48, 41.34], [-2.44, -9.46, 40.14], [-4.8, -10.46, 39.8], [-7.15, -9.44, 39.44], [-8.64, -11.48, 38.27], [-3.32, -10.47, 37.92], [-9.52, -8.28, 37.58], [-7.16, -9.46, 36.43], [-9.5, -10.45, 36.08], [-4.21, -9.46, 35.71], [-9.52, -8.31, 34.49], [-8.01, -10.46, 34.16], [-10.4, -11.46, 34.02], [-4.15, -9.45, 32.71], [-6.47, -10.51, 32.19], [-8.85, -9.43, 31.98], [-5.54, -2.98, 43.7], [-3.98, -0.95, 43.56], [-10.12, -15.89, 43.1], [-7.78, -1.87, 42.02], [-2.45, -0.86, 41.67], [-4.77, -1.87, 41.34], [-10.11, -15.88, 40.14], [-0.96, -0.85, 39.8], [-7.15, -15.85, 39.44], [-4.8, -1.87, 38.27], [-7.15, -0.85, 37.92], [-9.52, -14.69, 37.58], [-7.17, -15.85, 36.38], [-5.68, -0.84, 36.02], [-4.2, -15.83, 35.69], [-9.53, -14.65, 34.53], [-4.19, -0.83, 34.09], [-6.58, -1.86, 33.85], [-4.2, -15.84, 32.55], [-2.74, -0.81, 31.97], [-8.98, -15.82, 32.03]], "relaxed_positions_A": [[-4.8, -1.7, 6.7], [-6.72, -4.52, 8.02], [-6.72, -2.03, 8.28], [-6.72, -7.98, 8.42], [-4.81, -9.57, 8.77], [-4.79, -5.3, 9.71], [-6.72, -11.9, 9.79], [-4.8, -13.91, 10.27], [-4.8, -3.05, 10.67], [-6.72, -15.58, 11.06], [-4.8, -9.23, 11.23], [-6.71, -5.81, 11.8], [-6.73, -10.94, 12.05], [-4.8, -12.96, 12.53], [-6.72, -3.49, 12.63], [-6.72, -15.21, 13.57], [-4.8, -0.85, 13.71], [-4.8, -6.73, 14.03], [-4.8, -4.22, 14.35], [-4.8, -9.82, 14.68], [-6.72, -6.84, 15.7], [-6.72, -12.43, 16.02], [-6.72, -9.93, 16.35], [-6.72, -15.8, 16.67], [-4.8, -1.44, 16.81], [-4.8, -13.19, 17.73], [-6.72, -3.69, 17.81], [-4.8, -5.72, 18.28], [-4.8, -10.89, 18.62], [-6.72, -7.42, 19.08], [-4.8, -1.07, 19.31], [-6.72, -13.62, 19.77], [-6.72, -2.76, 20.1], [-4.8, -4.79, 20.57], [-6.72, -11.32, 20.65], [-6.72, -7.04, 21.58], [-4.8, -8.71, 21.72], [-4.8, -14.59, 22.04], [-4.8, -12.08, 22.36], [-4.8, -1.65, 22.69], [-6.72, -14.69, 23.71], [-6.72, -4.26, 24.03], [-6.72, -1.76, 24.36], [-6.72, -7.63, 24.68], [-4.8, -9.3, 24.82], [-4.81, -5.22, 25.75], [-6.78, -11.62, 26.07], [-4.87, -13.84, 26.93], [-4.75, -2.82, 26.74], [-6.81, -15.18, 27.55], [-4.93, -8.85, 27.25], [-6.64, -5.64, 27.66], [-6.84, -10.49, 28.31], [-4.9, -12.24, 29.06], [-6.59, -3.47, 28.72], [-6.76, -14.46, 30.96], [-4.4, -1.52, 30.61], [-3.87, -8.22, 30.17], [-4.84, -4.47, 30.65], [-6.62, -8.34, 31.56], [-0.96, -1.7, 6.7], [-2.88, -4.52, 8.02], [-2.88, -2.03, 8.28], [-2.88, -7.98, 8.42], [-8.64, -9.57, 8.77], [-8.63, -5.3, 9.71], [-2.88, -11.9, 9.79], [-8.64, -13.91, 10.27], [-0.96, -3.05, 10.67], [-10.56, -15.58, 11.06], [-8.64, -9.23, 11.23], [-2.88, -5.81, 11.8], [-2.89, -10.94, 12.05], [-8.64, -12.96, 12.53], [-2.88, -3.49, 12.63], [-10.56, -15.21, 13.57], [-0.96, -0.85, 13.71], [-8.64, -6.73, 14.03], [-8.64, -4.22, 14.35], [-8.64, -9.82, 14.68], [-2.88, -6.84, 15.7], [-10.56, -12.43, 16.02], [-2.88, -9.93, 16.35], [-10.56, -15.8, 16.67], [-0.96, -1.44, 16.81], [-8.64, -13.19, 17.73], [-2.88, -3.69, 17.81], [-8.64, -5.72, 18.28], [-8.64, -10.89, 18.62], [-2.88, -7.42, 19.08], [-0.96, -1.07, 19.31], [-10.56, -13.62, 19.77], [-2.88, -2.76, 20.1], [-8.64, -4.79, 20.57], [-2.88, -11.32, 20.65], [-2.88, -7.04, 21.58], [-8.64, -8.71, 21.72], [-8.64, -14.59, 22.04], [-8.64, -12.08, 22.36], [-0.96, -1.65, 22.69], [-10.56, -14.69, 23.71], [-2.88, -4.26, 24.03], [-2.88, -1.76, 24.36], [-2.88, -7.63, 24.68], [-8.64, -9.3, 24.82], [-8.63, -5.16, 25.67], [-2.93, -11.42, 25.78], [-8.51, -13.49, 26.58], [-0.91, -2.81, 26.71], [-10.8, -15.39, 27.82], [-8.65, -8.79, 27.25], [-2.88, -5.61, 27.64], [-2.91, -10.45, 28.01], [-8.75, -12.41, 28.77], [-2.81, -3.31, 28.35], [-10.6, -14.7, 30.24], [-1.05, -1.2, 30.63], [-8.92, -7.44, 29.98], [-8.16, -4.61, 30.6], [-10.37, -11.35, 31.55], [-1.65, -6.17, 43.76], [-7.77, -4.14, 43.62], [-2.39, -3.07, 43.15], [-3.89, -5.07, 42.08], [-6.24, -4.06, 41.73], [-8.55, -5.06, 41.4], [-2.39, -3.05, 40.2], [-4.75, -4.04, 39.86], [-7.1, -3.02, 39.5], [-8.59, -5.07, 38.33], [-3.27, -4.05, 37.98], [-1.79, -1.86, 37.64], [-7.13, -3.02, 36.44], [-1.81, -4.03, 36.06], [-4.19, -3.03, 35.72], [-1.87, -1.8, 34.54], [-7.99, -4.06, 34.19], [-2.74, -5.11, 33.89], [-4.26, -3.01, 32.59], [-6.57, -4.1, 32.12], [-1.27, -3.03, 32.15], [-5.49, -9.38, 43.76], [-3.93, -7.35, 43.62], [-6.23, -6.27, 43.15], [-7.73, -8.27, 42.08], [-2.4, -7.26, 41.73], [-4.71, -8.27, 41.4], [-6.22, -6.25, 40.2], [-8.59, -7.25, 39.86], [-3.26, -6.23, 39.5], [-4.75, -8.27, 38.33], [-7.1, -7.25, 37.98], [-5.63, -5.06, 37.64], [-3.27, -6.22, 36.45], [-5.62, -7.23, 36.1], [-8.01, -6.23, 35.74], [-5.66, -5.09, 34.45], [-4.16, -7.29, 34.2], [-6.58, -8.3, 34.03], [-8.07, -6.21, 32.69], [-2.65, -7.28, 32.28], [-5.05, -6.43, 32.02], [-5.49, -15.79, 43.76], [-3.93, -13.76, 43.62], [-6.23, -12.68, 43.15], [-7.73, -14.69, 42.08], [-10.07, -13.67, 41.73], [-4.71, -14.68, 41.4], [-6.22, -12.66, 40.2], [-8.59, -13.66, 39.86], [-3.26, -12.64, 39.5], [-4.75, -14.68, 38.33], [-7.1, -13.67, 37.98], [-5.63, -11.47, 37.64], [-3.33, -12.68, 36.47], [-5.67, -13.65, 36.08], [-8.02, -12.62, 35.75], [-5.68, -11.53, 34.46], [-4.24, -13.64, 34.1], [-6.56, -14.67, 33.88], [-7.99, -12.53, 32.73], [-10.33, -13.48, 32.37], [-4.96, -12.51, 31.68], [-9.33, -12.58, 43.76], [-7.77, -10.55, 43.62], [-2.39, -9.48, 43.15], [-3.89, -11.48, 42.08], [-6.24, -10.47, 41.73], [-8.55, -11.47, 41.4], [-2.39, -9.46, 40.2], [-4.75, -10.45, 39.86], [-7.1, -9.43, 39.5], [-8.59, -11.48, 38.33], [-3.27, -10.46, 37.98], [-9.47, -8.27, 37.64], [-7.12, -9.45, 36.5], [-9.48, -10.44, 36.13], [-4.21, -9.46, 35.74], [-9.51, -8.3, 34.54], [-8.01, -10.46, 34.2], [-10.4, -11.46, 34.07], [-4.16, -9.48, 32.72], [-6.48, -10.49, 32.26], [-8.87, -9.45, 32.02], [-5.49, -2.97, 43.76], [-3.93, -0.94, 43.62], [-10.07, -15.89, 43.15], [-7.73, -1.86, 42.08], [-2.4, -0.85, 41.73], [-4.71, -1.86, 41.4], [-10.06, -15.87, 40.2], [-0.91, -0.84, 39.86], [-7.1, -15.84, 39.5], [-4.75, -1.86, 38.33], [-7.1, -0.84, 37.98], [-9.47, -14.68, 37.64], [-7.14, -15.85, 36.43], [-5.65, -0.83, 36.06], [-4.19, -15.81, 35.72], [-9.53, -14.65, 34.55], [-4.18, -0.83, 34.16], [-6.58, -1.88, 33.87], [-4.22, -15.85, 32.61], [-2.75, -0.82, 32.05], [-8.98, -15.87, 32.09]], "largest_force_eV_per_A": 0.045}, "notes_on_the_results": {"warnings": ["The joined cell has rearranged, moving an atom of S in Sb₂S₃ by 4.8 Å, and another search could end elsewhere.", "The crystals have begun to react or mix, and the values include that. These atoms have lost at least half of their shortest bonds to their own crystal, and are bonded to the other: 1 Sb of Sb₂S₃ (from S to Ni) and 4 S of Sb₂S₃ (from Sb to Ni)."]}, "run_times": ["structure search with the learned potential PET-MAD and D3 (225 atoms): 1,011 s on 16 vCPUs (AMD EPYC).", "r²SCAN+rVV10 potentials and edges of a bulk crystal in our DFT code (20 atoms): 6 s on 16 vCPUs (AMD EPYC).", "HSE06 band edges of a bulk crystal in our DFT code (20 atoms): 18 s on 16 vCPUs (AMD EPYC).", "r²SCAN+rVV10 relaxation of a slab in our DFT code, 7 runs (105 to 225 atoms): 119 to 3,377 s each on 16 vCPUs (Intel Xeon).", "r²SCAN+rVV10 single point of a slab in our DFT code, 3 runs (225 atoms): 258 to 417 s each on 60 vCPUs (AMD EPYC, Intel Xeon).", "r²SCAN+rVV10 single point of a slab in our DFT code, 4 runs (105 to 120 atoms): 68 to 296 s each on 16 vCPUs (Intel Xeon)."]}